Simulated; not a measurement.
{"formula": "CaPdF5", "space_group": "C2/c", "property": "a calculation that gave no result", "of": {"calculation": "magnetocrystalline anisotropy", "settings": {"functional": "r2SCAN", "self-consistent": false}}, "method": {"name": "magnetocrystalline anisotropy, for the crystal as relaxed in r²SCAN", "program": "dft"}, "notes": ["The remaining notes are on the crystal's structure and ground state.", "r²SCAN can choose the wrong magnetic order, or give one to a crystal that really has none."], "caution": "The crystal's structure or ground state is in some doubt; see the notes after the results.", "structure": {"cell": {"a": 9.207, "b": 6.43, "c": 8.121, "beta": 116.32}, "sites": [["Ca", "4e", 0, 0.4574, 0.25], ["Pd", "4a", 0, 0, 0], ["F", "4e", 0, 0.0972, 0.25], ["F", "8f", 0.0082, 0.3055, 0.972], ["F", "8f", 0.2338, 0.0145, 0.6202]], "relaxed_in": "r²SCAN", "starting_structure": "a guess, made by putting other elements into another crystal's structure, and relaxing or resizing it with learned potentials"}, "ground_state": {"method": "r²SCAN", "program": "dft", "energy_above_hull_meV_per_atom": 23, "magnetic_order": "antiferromagnetic"}, "notes_on_the_results": {"notes": ["The anisotropy is not settled, since second variation couldn't be solved, and self-consistent runs alone aren't made for an order of so low a symmetry. The finest k-mesh has 48 points, with a smearing of 0.05 eV.", "The remaining notes are on the crystal's structure and ground state.", "Without a U, the gap in r²SCAN of a compound with moments on an open d shell can be several times too narrow."]}, "run_times": {"this_calculation": ["r²SCAN single point with force-theorem magnetic anisotropy, stopped by an error (14 atoms, 48 k-points, spin-polarised): 34 s on 16 vCPUs (AMD EPYC).", "r²SCAN single point (14 atoms, 48 k-points, spin-polarised): 44 s on 4 vCPUs (AMD EPYC).", "pymatgen, Ewald sums of magnetic dipoles: 1 s on 4 vCPUs (AMD EPYC).", "Together these used 12 vCPU-minutes."]}}